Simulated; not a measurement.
{"title": "The binding of Si–C pairs in CuAl₂", "host": {"structure": "the θ phase", "space_group": "I4/mcm (140)", "sites_in_the_supercell": 96, "its_shortest_side_Å": 12.0}, "method": "Plane-wave PAW DFT in VASP 6.6.1, at 0 K and with no zero-point energy, in one periodic supercell of the ideal crystal. The learned potential PET-MAD proposed starts, and r²SCAN relaxed them. PBEsol and RPBE are single points on those structures, scaled to each one's own volume, and might themselves prefer others. All three share r²SCAN's corrections for a denser k-mesh and for elastic images. Relaxations were at a fixed lattice, at 420 eV on a 2×2×2 shifted mesh. The pairs' began shaken, and any symmetry that they nearly ended with was then made exact. The guests' values are from final single points at 500 eV, on a 4×4×4 shifted mesh, with Gaussian smearing of 0.2 eV extrapolated to none. The denser mesh is 6×6×6 shifted, with r²SCAN's density held, so VASP warns of its stress and forces, which aren't used. The ratios of the host's axes are r²SCAN's in our DFT code, another code. The potential relaxed 33 placings of the pair, and r²SCAN 4 of those: the nearest few, and the potential's lowest. So a lower form, or a bound one further apart, can have been missed. Sites are compared without the correction for images, in the limit where the host is rich in Al, and another composition can favour another site. No run with a guest had spin.", "definitions": "A binding energy is the total energy of the two lone guests' cells, less that of the pair's cell and the perfect one, so it's positive where they attract. It's corrected for each cell's elastic energy with its periodic images, by point dipoles in an anisotropic continuum, from r²SCAN's stresses and stiffness in all three methods. Each guest is on the site that r²SCAN found lowest for it alone, of those listed as tried, and may shift in a pair. Only the lowest place of each sort is given, and another, such as a second kind of void, can lie within 0.03 eV. The host lacks only the atoms that the guests replace. No further vacancy, antisite or third guest takes part, and nothing precipitates, though any of those may lie far lower. Spins are collinear, with no spin–orbit coupling. A relaxation volume is that by which the free crystal would swell, and a moment is that in the atom's own sphere. A guest's neighbours are the host's atoms up to 0.35 Å beyond its nearest. A lone guest's offset of under 0.1 Å from its site may only be left from a shaken start.", "lab_check": "Pairs in compounds haven't been checked against measurements.", "known_errors": "The cell's size is probably the largest error. Going from 108 to 256 atoms moved r²SCAN's binding energy of the closest pair by 0.004 eV (2%) for Al–Al in Cu and 0.005 (10%) for Cu–Cu in Al, but by 0.08 (48%) for Ti–O in Al, whose greatest fell by 0.06 (60%). So one of under about 0.1 eV may be the cell's, even where the methods agree. Relaxing at the coarser settings can leave 0.02 eV, which is 20% of a weak binding of 0.1 eV. In five cases, denser meshes moved r²SCAN's by up to 0.024 eV (at most 14% of a case's largest), and the other two methods', with the shared correction, by up to 0.04 (at most 42%). In two, a higher cutoff with harder datasets moved them by up to 0.008 eV (5%). Those tests moved a lone guest's relaxation volume by up to 1.3 Å³ (20%). A harder search with the same potential, from another seed, found no lower pair in 6 of 6 cases. All these tests were in Al or Cu, but for one of the self-consistent mesh in Mo. Halving the smearing moves a binding energy by 0.005 eV on average (5% of a weak one), and by up to 0.025. No second code has repeated these values.", "host's_volume_per_atom_Å³": {"r²SCAN": 14.35, "PBEsol": 14.46, "RPBE": 15.27}, "lone_guests_in_r²SCAN": {"Si": {"site": "in place of Cu", "other_sites_tried_eV_above_it": {"in place of Al": 0.03}, "neighbours_Å": "2 Cu at 2.35, 8 Al at 2.64", "off_its_site_Å": 0.0, "Bader_charge": -2.05, "relaxation_volume_Å³": 4.3, "principal_elastic_dipoles_eV": [2.2, 2.2, 4.8]}, "C": {"site": "between the sites", "other_sites_tried_eV_above_it": {"off-centre in a vacancy of Al": 1.33, "off-centre in a vacancy of Cu": 1.42}, "neighbours_Å": "4 Al at 1.96", "Bader_charge": -2.62, "relaxation_volume_Å³": 7.5, "principal_elastic_dipoles_eV": [4.5, 4.5, 7.0]}}, "pairs": [{"distance_Å": 3.22, "binding_energy_eV": {"r²SCAN": 0.009, "PBEsol": 0.003, "RPBE": -0.007}, "of_which_the_corrections_eV": {"for_images": 0.013, "to_the_densest_mesh": 0.032}, "r²SCAN": {"shared_neighbours": 0, "host's_largest_move_Å": 0.21, "Si": {"neighbours_Å": "2 Cu at 2.34, 2 Al at 2.58, 2 Al at 2.61", "off_its_site_Å": 0.1, "Bader_charge": -1.93}, "C": {"neighbours_Å": "2 Al at 1.95, 2 Al at 1.96", "Bader_charge": -2.65}}}, {"distance_Å": 3.83, "binding_energy_eV": {"r²SCAN": -0.021, "PBEsol": -0.037, "RPBE": -0.036}, "of_which_the_corrections_eV": {"for_images": 0.013, "to_the_densest_mesh": 0.034}, "r²SCAN": {"shared_neighbours": 1, "host's_largest_move_Å": 0.18, "Si": {"neighbours_Å": "1 Cu at 2.34, 1 Cu at 2.35, 1 Al at 2.58, 2 Al at 2.63, 1 Al at 2.65, 3 Al at 2.66", "off_its_site_Å": 0.02, "Bader_charge": -2.07}, "C": {"neighbours_Å": "3 Al at 1.95, 1 Al at 1.97", "Bader_charge": -2.63}}}, {"distance_Å": 5.62, "binding_energy_eV": {"r²SCAN": 0.0, "PBEsol": -0.007, "RPBE": -0.016}, "of_which_the_corrections_eV": {"for_images": 0.014, "to_the_densest_mesh": 0.026}, "r²SCAN": {"shared_neighbours": 0, "change_in_relaxation_volume_Å³": 0.0, "host's_largest_move_Å": 0.18, "Si": {"neighbours_Å": "2 Cu at 2.34, 1 Al at 2.62, 1 Al at 2.63, 4 Al at 2.64, 2 Al at 2.65", "off_its_site_Å": 0.01, "Bader_charge": -2.07}, "C": {"neighbours_Å": "3 Al at 1.96, 1 Al at 1.97", "Bader_charge": -2.61}}}], "greatest_binding_energy_of_these_eV": {"r²SCAN": 0.009, "PBEsol": 0.003, "RPBE": -0.007}, "the_methods'_agreement": {"the_closest_form": "is within 0.02 eV of no binding in r²SCAN, PBEsol and RPBE", "each_method's_lowest_form": "is within 0.02 eV of no binding in r²SCAN, PBEsol and RPBE", "methods_that_prefer_another_form_than_r²SCAN's_by_over_0.02_eV": "none"}, "atoms_near_r²SCAN's_lowest_pair_Å": "Si 0.00 0.00 0.00; C -3.22 0.00 0.00; Al -4.17 -1.08 1.31; Al -4.17 1.08 -1.31; Al -2.14 1.04 1.27; Al -2.14 -1.04 -1.27; Cu -0.12 0.01 -2.33; Cu -0.12 -0.01 2.33; Al 2.06 -0.98 1.22; Al 2.06 0.98 -1.22; Al 0.89 -2.13 -1.22; Al 0.89 2.13 1.22; Al -1.02 -2.18 1.27; Al -1.02 2.18 -1.27; Cu -6.14 0.00 0.00; Cu -3.10 -3.05 0.01; Cu -3.10 3.05 -0.01; Al -5.21 2.12 1.25; Al -5.21 -2.12 -1.25", "doubts": ["Some of these results are doubtful; see the notes after them."], "notes_on_the_results": {"doubts": ["For the lone Si, a position in place of Al lies only 0.03 eV higher, so it may be the real one.", "At 3.22, 3.83 and 5.62 Å, the correction to the densest mesh is over half the size of r²SCAN's binding energy, and a denser one could change it again. The methods share that correction, so their agreement doesn't test it."]}, "run_times": ["a reference's energy against its size, by r²SCAN in VASP, 3 runs (4 to 6 atoms): 88 to 1,612 s each on 32 vCPUs (AMD EPYC).", "a reference's energy against its size, by PBEsol in VASP (6 atoms): 805 s on 32 vCPUs (AMD EPYC).", "a reference's energy against its size, by RPBE in VASP (6 atoms): 822 s on 32 vCPUs (AMD EPYC).", "a relaxation by r²SCAN at the quick settings, in VASP, 18 runs (96 to 97 atoms): 474 to 9,982 s each on 32 vCPUs (AMD EPYC, Intel Xeon).", "the strained host, for its stiffness, by r²SCAN in VASP, 6 runs (6 atoms): 891 to 1,284 s each on 32 vCPUs (AMD EPYC).", "tests of the perfect cell for a distortion and a moment, by r²SCAN in VASP (96 atoms): 3,405 s on 32 vCPUs (Intel Xeon).", "a single point by r²SCAN at the final settings, and on a denser mesh with its density held, in VASP, 9 runs (96 to 97 atoms): 1,790 to 14,992 s each on 32 vCPUs (AMD EPYC, Intel Xeon).", "a search with the learned potential PET-MAD, 9 runs: 29 to 217 s each on 8 vCPUs (AMD EPYC, Intel Xeon).", "a single point by PBEsol at the final settings, in VASP, 6 runs (96 to 97 atoms): 470 to 2,003 s each on 32 vCPUs (AMD EPYC, Intel Xeon).", "a single point by RPBE at the final settings, in VASP, 6 runs (96 to 97 atoms): 765 to 3,172 s each on 32 vCPUs (AMD EPYC, Intel Xeon)."]}